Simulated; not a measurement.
{"series": "Adsorption of the compounds MCp2 on bare monoclinic HfO₂(-111)", "what_changes": "the central atom M", "about": "These values are gathered from the members' own records, and the series may have further members that aren't given here. A pair of members is compared in the methods that have both. The methods disagree on it if two put it in opposite orders, each by more than any stated margin, and it's otherwise too close to tell if one is within that margin. Signs are counted likewise. A percentage is null where the mean size is within the margin. Agreement between methods doesn't show that they're right.", "quantities": [{"quantity": "adsorption energy, in eV", "methods_and_checks": ["Plane-wave PAW DFT, with one adsorbate in a periodic slab's cell. A learned potential proposed the poses, r²SCAN+rVV10 relaxed the best, and the other functionals took its lowest structure, which they relaxed again on metals and left as it was elsewhere, so another form may be lower in them. Each value is for the lowest structure found in which the adsorbate stays whole, counted from the clean slab and the free adsorbate, and is negative for binding. A member that reacted in every start, or in effect in its lowest structure, is missing. Reactions weren't searched for and no barrier was calculated, so a member with no remark on a lower product may be only metastable too. Members can also differ in their cell, as each one's coverage shows, and unlike surfaces in their slab's thickness and in how fully they're ended."], "members": [{"member": "MgCp2", "note": "0.8 per nm²; Mg bonded to the surface's O at 1.92 Å, with 7 Mg–C bonds much stretched; its class is unchecked against measurements; its own record has a doubt", "r²SCAN+rVV10": -2.56, "rev-vdW-DF2": -2.11, "RPBE-D3": -1.97, "HSE06-D3": -2.77, "ωB97M-V": -2.67}, {"member": "CoCp2", "note": "0.8 per nm²; C partly bonded to the surface's Hf at 2.97 Å; its class is unchecked against measurements", "r²SCAN+rVV10": -1.12, "rev-vdW-DF2": -0.9, "RPBE-D3": -0.88, "HSE06-D3": -1.16, "ωB97M-V": -1.15}, {"member": "NiCp2", "note": "0.8 per nm²; C partly bonded to the surface's Hf at 2.93 Å; its class is unchecked against measurements", "r²SCAN+rVV10": -1.05, "rev-vdW-DF2": -0.84, "RPBE-D3": -0.82, "HSE06-D3": -1.12, "ωB97M-V": -1.11}, {"member": "RuCp2", "note": "0.8 per nm²; C partly bonded to the surface's Hf at 3.06 Å; its class is unchecked against measurements", "r²SCAN+rVV10": -0.94, "rev-vdW-DF2": -0.72, "RPBE-D3": -0.76, "HSE06-D3": -1.04, "ωB97M-V": -1.02}], "agreement": {"margin": 0.05, "all methods": {"on_each_member's_sign": {"agree": 4, "disagree": 0}, "on_each_pair's_order": {"agree": 5, "disagree": 0, "too_close_to_tell": 1}}, "rev-vdW-DF2 against r²SCAN+rVV10": {"on_each_member's_sign": {"agree": 4, "disagree": 0}, "on_each_pair's_order": {"agree": 6, "disagree": 0}, "mean_difference": 0.275, "mean_absolute_difference_as_percent_of_the_mean_size": 19.4, "mean_absolute_difference_in_changes_between_members_as_percent_of_their_mean_size": 14.6}, "RPBE-D3 against r²SCAN+rVV10": {"on_each_member's_sign": {"agree": 4, "disagree": 0}, "on_each_pair's_order": {"agree": 6, "disagree": 0}, "mean_difference": 0.31, "mean_absolute_difference_as_percent_of_the_mean_size": 21.9, "mean_absolute_difference_in_changes_between_members_as_percent_of_their_mean_size": 25.2}, "HSE06-D3 against r²SCAN+rVV10": {"on_each_member's_sign": {"agree": 4, "disagree": 0}, "on_each_pair's_order": {"agree": 5, "disagree": 0, "too_close_to_tell": 1}, "mean_difference": -0.105, "mean_absolute_difference_as_percent_of_the_mean_size": 7.4, "mean_absolute_difference_in_changes_between_members_as_percent_of_their_mean_size": 11.0}, "ωB97M-V against r²SCAN+rVV10": {"on_each_member's_sign": {"agree": 4, "disagree": 0}, "on_each_pair's_order": {"agree": 5, "disagree": 0, "too_close_to_tell": 1}, "mean_difference": -0.07, "mean_absolute_difference_as_percent_of_the_mean_size": 4.9, "mean_absolute_difference_in_changes_between_members_as_percent_of_their_mean_size": 5.3}}}]}